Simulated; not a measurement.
{"series": "Reactions of MoHF5 in the gas: exchange at Mo–F", "what_changes": "the other molecule", "about": "These values are gathered from the members' own records, and the series may have further members that aren't given here. A pair of members is compared in the methods that have both. The methods disagree on it if two put it in opposite orders, each by more than any stated margin, and it's otherwise too close to tell if one is within that margin. Signs are counted likewise. A percentage is null where the mean size is within the margin. Agreement between methods doesn't show that they're right.", "quantities": [{"quantity": "the reaction's enthalpy at 298 K, in kJ/mol", "methods_and_checks": ["Single points in def2-TZVPD in PySCF, on ωB97X-D3(BJ) structures (or in a few cases ωB97X-V's) that the learned potential OrbMol-v2 proposed, with harmonic thermal terms. Each is one reaction of free molecules in the gas, which was listed by rule, and the pair may react faster in another way. Against measurements on small molecules, ωB97M-V missed three of our five marks. Its reaction enthalpies are off by 7 kJ/mol on average (8%) in 27 cases with no transition metal, which passed, and by 20 (24%) in 14 with one, which missed. Its 16 rates of abstraction are off threefold on average, which passed. Its 12 other rates are off twentyfold, and their changes between like cases by 106%, which missed. The worst are its only two of transition metals: Ti(NMe2)4 with NH3 is ten million times too slow, for no known reason, and Fe(CO)4 with H2, which changes spin, 20,000 times too fast. Its 20 activation energies are off by 7 kJ/mol (42%), which missed. In that order CCSD(T), which lacks that Ti case, is off by 6%, 16%, elevenfold, eightfold and 21%. Four more cases have no calculated rate. Nearly all the rates are of silanes and germanes, and none is of Mo, W, Ru, Rh or Ir, nor of an exchange between centres, a silylation, an addition to an oxo or a transfer of O."], "members": [{"member": "MoHF5 + AlH3 → MoH2F4 + AlH2F", "note": "Its own record has doubts.", "ωB97M-V": -141.5, "PW6B95-D3(BJ)": -134.5, "PBE0-D3(BJ)": -130.3, "r²SCAN-D4": -113.4}, {"member": "MoHF5 + BH3 → MoH2F4 + BH2F", "note": "Its own record has doubts.", "ωB97M-V": -103.3, "PW6B95-D3(BJ)": -99.9, "PBE0-D3(BJ)": -96.6, "r²SCAN-D4": -74.5}, {"member": "MoHF5 + H2 → MoH2F4 + HF", "note": "Its own record has doubts.", "ωB97M-V": 35.2, "PW6B95-D3(BJ)": 43.5, "PBE0-D3(BJ)": 38.8, "r²SCAN-D4": 71.5}, {"member": "MoHF5 + SiH4 → MoH2F4 + SiH3F", "note": "Its own record has doubts.", "ωB97M-V": -77.6, "PW6B95-D3(BJ)": -69.5, "PBE0-D3(BJ)": -64.9, "r²SCAN-D4": -46.2}], "agreement": {"margin": 4.0, "all methods": {"on_each_member's_sign": {"agree": 4, "disagree": 0}, "on_each_pair's_order": {"agree": 6, "disagree": 0}}, "PW6B95-D3(BJ) against ωB97M-V": {"on_each_member's_sign": {"agree": 4, "disagree": 0}, "on_each_pair's_order": {"agree": 6, "disagree": 0}, "mean_difference": 6.7, "mean_absolute_difference_as_percent_of_the_mean_size": 7.5, "mean_absolute_difference_in_changes_between_members_as_percent_of_their_mean_size": 2.8}, "PBE0-D3(BJ) against ωB97M-V": {"on_each_member's_sign": {"agree": 4, "disagree": 0}, "on_each_pair's_order": {"agree": 6, "disagree": 0}, "mean_difference": 8.55, "mean_absolute_difference_as_percent_of_the_mean_size": 9.6, "mean_absolute_difference_in_changes_between_members_as_percent_of_their_mean_size": 5.7}, "r²SCAN-D4 against ωB97M-V": {"on_each_member's_sign": {"agree": 4, "disagree": 0}, "on_each_pair's_order": {"agree": 6, "disagree": 0}, "mean_difference": 31.1, "mean_absolute_difference_as_percent_of_the_mean_size": 34.8, "mean_absolute_difference_in_changes_between_members_as_percent_of_their_mean_size": 4.9}}}]}